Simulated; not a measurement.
{"film": "amorphous In–Ga oxide (In:Ga = 1:1)", "defect": "an oxygen vacancy", "series": "Oxygen vacancies in amorphous In–Ga oxide (In:Ga = 1:1), from site to site", "method": "Plane-wave PAW DFT in our DFT code, at the one k-point (¼, ¼, ¼) and at the film's own fixed lattice. r²SCAN found the structures, with the middle of a smooth cutoff at 330 eV in the searches and then at 540 eV. HSE06, DD-PBE0 and HISS are single points at those structures, at 510 eV. DD-PBE0 has 1/ε∞ = 0.275 of exact exchange, by the film's calculated ε∞, and HISS is a double range-separated hybrid. An even number of electrons was relaxed without spin, and then tested for a lower magnetic state in r²SCAN, but in the hybrids only at saddles with a narrow gap. \"HSE06, relaxed\" is no single point, but has each structure converged again in HSE06. At each charge DFT relaxed starting structures about the site, and for a full shell that stayed there a learned potential proposed more. The lowest form at the site was taken, which needn't be the lowest in the cell. Where hops were searched, it then settled, step by step, into any lower minimum that it reaches with its electrons kept, either over less than 0.2 eV or, if that minimum is no hop away, by a way no higher than its lowest hop. Values are for the settled form unless they say otherwise. A vacancy lies at that O site of the perfect film which is left over when all O are matched to those by the least movement, so it can move while trapped electrons stay on some of the same metals. An ionised one often settles at another site, and its main level then includes that move. Annealing, which wasn't done, would let an ionised one find lower sites and the glass close up further about it, and so raise its levels. A hop moves an O or H by over 1.5 Å to another site, or changes what an H is bonded to. It keeps any trapped electrons at every minimum and saddle on its way, and in r²SCAN has a barrier back of at least 0.15 eV. Its barrier is r²SCAN's highest saddle over the start, with no zero-point energy or correction for images. Where it has several, those within 0.1 eV of that one were tested too, and some lower ones, as where its prefactor is large. Its rate adds the waiting time over any of them that lengthens the wait by a quarter or more in some method. An untested one may still be the slowest. A rate is along that one way, and counts no time in any minimum but the start. A hop's end may fall further. A single hop may be undone, so these aren't the activation energies of diffusion. Climbing-image nudged elastic bands (NEBs) ran towards the likeliest neighbouring minima. A saddle was sought at each hump, and any that converged was relaxed down both sides, until saddles, or NEBs with no hump, joined the two ends, or a few rounds had run. The lowest hops found are given, with each sort of end in turn. Rates are from harmonic transition-state theory with quantum modes and no thermal expansion, times Skodje and Truhlar's tunnelling factor for a parabolic barrier. A prefactor is one saddle's rate divided by exp(−barrier/kT), so it includes the zero-point energy, which the barrier leaves out. Every method's rate has r²SCAN's prefactor, in which any other mode within 15 cm⁻¹ of zero counts as 15. The modes are the whole cell's, at the lower cutoff. Structures and charges are r²SCAN's. In, Ga and Zn count as bonded to O within 2.65, 2.35 and 2.5 Å, and to H within 2.45, 2.2 and 2.25. A bond to O is broken or made if it passes that by 0.15 Å on both sides. Coordinates are in Å from the O, the vacant site, the H or the middle of two H.", "film's_making": "The film is modelled by 8 cubic, periodic and stoichiometric cells of 180 atoms, with no surface and no hydrogen of their own. A learned potential cooled each from a melt, at 10 K/ps from 1,900 to 700 K, at no pressure. r²SCAN relaxed the cells to zero pressure, though a cube keeps a shear stress of about 1 GPa, and aged them: it put a vacancy (neutral, and +2) or a proton at each O, or a hydride beside each metal atom, relaxed, undid that and relaxed again, and kept any form that was over 0.04 eV lower with no O–O or metal–metal bond. A wider search can still find lower ones. A sputtered or ALD film isn't made so, and its structure may differ.", "known_errors": "At 34 sites r²SCAN's search was repeated with twice the effort and another seed. Of their 50 lowest barriers, 37 stayed within 0.05 eV. The rest moved by a median of 24%, and three several-fold, mostly as the defect began in another form. At the full cutoff and with opposite finite differences, 12 hops' r²SCAN prefactors moved by 0.08 of a decade (root mean square; 20%), but the harmonic approximation itself wasn't tested. Converged again in cells eight times as large, in r²SCAN at the lower cutoff, 61 barriers moved by 0.10 eV (root mean square; 12% of their mean), and most where the defect rearranges the film widely. Nine more had saddles whose filled level lay over r²SCAN's conduction edge or within 0.3 eV of it, and at least four of those ionised. Even with their electrons kept at the defect, the nine fell by 25% on average (17% in HSE06 at those structures), and two by over 75%. At the same structures, 31 r²SCAN barriers differed in VASP by 0.05 eV (root mean square; 6%). Against the RPA at the same structures, 36 barriers of defects with H were on average 12% lower in r²SCAN, and 7 to 8% in HSE06 and DD-PBE0, while HISS's scattered by 12%. For 24 of bare vacancies, the root mean square difference was 5% in HSE06 and DD-PBE0, 10% in r²SCAN and 14% in HISS. ", "lab_check": "We found no measured barrier or rate that is known to be this defect's, so these values are unchecked. Models of films' anneals and transistors' drift that were built on like calculations have missed their tests against measurements.", "cell": {"atoms": "In36 Ga36 O108", "side_Å": 13.2, "film's_density_g/cm³": 6.02}, "site": "cell 3, site 149 (InGa3), an O that was chosen at random, apart from its cell's others", "charges": [{"charge": "+2", "start": {"vacant_O_site_in_the_perfect_film,_which_isn't_the_chosen_one": {"its_metals_(and_how_many_O_each_has)": "Ga at 1.83 Å (4 O), Ga at 1.83 Å (4 O), In at 2.27 Å (6 O)", "Bader_charge_e": -1.3, "electron's_potential_energy_over_the_mean_at_O_eV": 0.11}}, "search": "20 relaxations at neighbouring places, 37 NEBs and 43 saddles, after pooling with another search in this cell", "hops": [{"hop": "the vacancy moves", "saddles_on_the_way": 5, "film's_change": {"furthest_move": "O by 2.29 Å", "move_over_0.5_Å": "10 O, 4 In and 5 Ga", "bonds_broken": "9 In–O and 5 Ga–O", "bonds_made": "9 In–O and 7 Ga–O"}, "saddle": {"its_unstable_mode_moves_most": "O", "moving_O's_metals": "Ga at 1.80 Å (4 O), In at 2.18 Å (6 O), In at 2.27 Å (6 O)", "imaginary_wavenumber_cm⁻¹": 143}, "end": {"metals_about_the_emptied_site": "In2Ga"}, "end_over_the_start_eV": {"r²SCAN": -0.58, "HSE06": -0.38, "DD-PBE0": -0.35, "HISS": -0.1, "HSE06, relaxed": -0.37}, "barrier_eV": {"r²SCAN": 0.69, "HSE06": 0.91, "DD-PBE0": 0.94, "HSE06, relaxed": 0.91}, "barrier's_range_across_methods": {"eV": 0.49, "percent_of_their_mean": 53}, "zero-point_change_eV": -0.05, "rates": {"100 °C": {"prefactor_THz": 54.0, "log10_of_the_rate_per_second": {"r²SCAN": 4.5, "HSE06": 1.5, "DD-PBE0": 1.0, "HISS": -2.1, "HSE06, relaxed": 1.4}, "range_in_decades": 6.6}, "250 °C": {"prefactor_THz": 46.0, "log10_of_the_rate_per_second": {"r²SCAN": 7.0, "HSE06": 4.9, "DD-PBE0": 4.6, "HISS": 2.3, "HSE06, relaxed": 4.9}, "range_in_decades": 4.7}, "400 °C": {"prefactor_THz": 42.0, "log10_of_the_rate_per_second": {"r²SCAN": 8.5, "HSE06": 6.8, "DD-PBE0": 6.6, "HISS": 4.8, "HSE06, relaxed": 6.8}, "range_in_decades": 3.7}}}, {"hop": "the vacancy moves", "saddles_on_the_way": 4, "at_the_highest": "a rearrangement on the way", "film's_change": {"furthest_move": "O by 2.90 Å", "move_over_0.5_Å": "8 O, 2 Ga and 1 In", "bonds_broken": "5 In–O and 2 Ga–O", "bonds_made": "4 In–O and 2 Ga–O"}, "saddle": {"its_unstable_mode_moves_most": "O", "moving_O's_metals": "Ga at 1.92 Å (5 O), Ga at 1.99 Å (5 O), In at 2.43 Å (6 O), In at 2.53 Å (6 O)", "atoms_within_3.5_Å_of_the_moving_O_xyz": "O 0.00 0.00 0.00; Ga 1.49 -0.61 1.05; Ga -0.08 -1.55 -1.25; In 0.52 1.53 -1.82; In -1.47 0.00 2.06; O 1.19 -2.25 0.11; O 0.94 0.81 2.24; O 0.10 -0.42 -2.72; Ga -1.96 1.97 -0.29; O -1.70 -2.18 -0.60; O -0.73 2.59 0.89; O -2.85 0.50 0.44; Ga 1.05 2.46 1.23; O -1.58 1.62 -2.00; O 1.90 2.45 -0.48; O 3.12 0.01 0.51", "imaginary_wavenumber_cm⁻¹": 95}, "end": {"metals_about_the_emptied_site": "In2Ga"}, "end_over_the_start_eV": {"r²SCAN": 0.77, "HSE06": 0.99, "DD-PBE0": 1.0, "HISS": 1.11, "HSE06, relaxed": 0.99}, "barrier_eV": {"r²SCAN": 0.98, "HSE06": 1.27, "DD-PBE0": 1.3, "HISS": 1.52, "HSE06, relaxed": 1.27}, "barrier's_range_across_methods": {"eV": 0.54, "percent_of_their_mean": 42}, "zero-point_change_eV": -0.08, "other_saddles_that_slow_it": [{"over_r²SCAN's_highest_eV": {"r²SCAN": -0.03, "HSE06": -0.12, "DD-PBE0": -0.12, "HISS": -0.17}, "imaginary_wavenumber_cm⁻¹": 80, "zero-point_change_eV": -0.06, "prefactor_THz": {"100 °C": 76.0, "250 °C": 61.0, "400 °C": 56.0}}], "rates": {"100 °C": {"prefactor_THz": 100.0, "log10_of_the_rate_per_second": {"r²SCAN": 0.6, "HSE06": -3.1, "DD-PBE0": -3.6, "HISS": -6.4, "HSE06, relaxed": -3.2}, "range_in_decades": 7.0}, "250 °C": {"prefactor_THz": 78.0, "log10_of_the_rate_per_second": {"r²SCAN": 4.2, "HSE06": 1.6, "DD-PBE0": 1.3, "HISS": -0.7, "HSE06, relaxed": 1.6}, "range_in_decades": 5.0}, "400 °C": {"prefactor_THz": 69.0, "log10_of_the_rate_per_second": {"r²SCAN": 6.3, "HSE06": 4.3, "DD-PBE0": 4.0, "HISS": 2.5, "HSE06, relaxed": 4.3}, "range_in_decades": 3.8}}, "notes": ["Its rates count the other saddle given too, while the barrier and the prefactor beside them are those of r²SCAN's highest alone. A height over it is from single points at both saddles, as the search left them, with spin tested only at a narrow gap. Relaxed HSE06 takes HSE06's."]}, {"hop": "the vacancy moves", "saddles_on_the_way": 6, "at_the_highest": "a rearrangement on the way", "film's_change": {"furthest_move": "O by 2.67 Å", "move_over_0.5_Å": "8 O, 3 Ga and 2 In", "bonds_broken": "9 In–O and 7 Ga–O", "bonds_made": "6 In–O and 6 Ga–O"}, "saddle": {"its_unstable_mode_moves_most": "Ga", "moving_O's_metals": "Ga at 1.95 Å (5 O), Ga at 1.96 Å (4 O), In at 2.19 Å (6 O)", "atoms_within_3.5_Å_of_the_moving_O_xyz": "O 0.00 0.00 0.00; Ga 0.42 -1.62 1.00; Ga 0.15 1.20 1.54; In -0.29 0.56 -2.09; Ga -2.34 0.54 0.07; O 0.27 -0.38 2.55; O -1.62 1.54 1.37; O 2.34 -1.53 0.85; O -2.38 0.47 -1.72; O -0.31 2.61 -1.47; O 0.51 -3.05 -0.27; O -0.76 -1.60 -2.59; O -1.02 -2.61 1.74; Ga -0.89 -3.01 -1.43", "imaginary_wavenumber_cm⁻¹": 100}, "end": {"metals_about_the_emptied_site": "In3Ga"}, "end_over_the_start_eV": {"r²SCAN": 0.68, "HSE06": 0.85, "DD-PBE0": 0.86, "HISS": 0.94, "HSE06, relaxed": 0.84}, "barrier_eV": {"r²SCAN": 1.04, "HSE06": 1.22, "DD-PBE0": 1.24, "HISS": 1.35, "HSE06, relaxed": 1.22}, "barrier's_range_across_methods": {"eV": 0.31, "percent_of_their_mean": 26}, "zero-point_change_eV": -0.03, "rates": {"100 °C": {"prefactor_THz": 7.2, "log10_of_the_rate_per_second": {"r²SCAN": -1.2, "HSE06": -3.6, "DD-PBE0": -3.9, "HISS": -5.4, "HSE06, relaxed": -3.6}, "range_in_decades": 4.2}, "250 °C": {"prefactor_THz": 6.7, "log10_of_the_rate_per_second": {"r²SCAN": 2.8, "HSE06": 1.1, "DD-PBE0": 0.9, "HISS": -0.2, "HSE06, relaxed": 1.1}, "range_in_decades": 3.0}, "400 °C": {"prefactor_THz": 6.5, "log10_of_the_rate_per_second": {"r²SCAN": 5.0, "HSE06": 3.7, "DD-PBE0": 3.5, "HISS": 2.7, "HSE06, relaxed": 3.7}, "range_in_decades": 2.3}}}, {"hop": "the vacancy moves", "saddles_on_the_way": 1, "film's_change": {"furthest_move": "O by 1.61 Å", "move_over_0.5_Å": "8 O, 1 In and 2 Ga", "bonds_broken": "4 In–O and 4 Ga–O", "bonds_made": "4 In–O and 4 Ga–O"}, "saddle": {"its_unstable_mode_moves_most": "In", "moving_O's_metals": "Ga at 1.84 Å (4 O), In at 2.15 Å (5 O), In at 2.63 Å (6 O)", "imaginary_wavenumber_cm⁻¹": 53}, "end": {"metals_about_the_emptied_site": "InGa3"}, "end_over_the_start_eV": {"r²SCAN": 0.83, "HSE06": 1.03, "DD-PBE0": 1.09, "HISS": 1.31, "HSE06, relaxed": 0.99}, "barrier_eV": {"r²SCAN": 1.05, "HSE06": 1.12, "DD-PBE0": 1.14, "HSE06, relaxed": 1.11}, "barrier's_range_across_methods": {"eV": 0.14, "percent_of_their_mean": 12}, "zero-point_change_eV": -0.04, "rates": {"100 °C": {"prefactor_THz": 96.0, "log10_of_the_rate_per_second": {"r²SCAN": -0.2, "HSE06": -1.2, "DD-PBE0": -1.4, "HISS": -2.0, "HSE06, relaxed": -1.0}, "range_in_decades": 1.8}, "250 °C": {"prefactor_THz": 90.0, "log10_of_the_rate_per_second": {"r²SCAN": 3.9, "HSE06": 3.1, "DD-PBE0": 3.0, "HISS": 2.5, "HSE06, relaxed": 3.2}, "range_in_decades": 1.3}, "400 °C": {"prefactor_THz": 88.0, "log10_of_the_rate_per_second": {"r²SCAN": 6.1, "HSE06": 5.5, "DD-PBE0": 5.4, "HISS": 5.1, "HSE06, relaxed": 5.6}, "range_in_decades": 1.0}}, "notes": ["In HISS there is little or no barrier back, so the end wouldn't last."]}]}, {"charge": "0", "start": {"vacant_O_site_in_the_perfect_film": {"its_metals_(and_how_many_O_each_has)": "Ga at 1.89 Å (5 O), Ga at 1.92 Å (4 O), In at 2.16 Å (6 O), Ga at 2.20 Å (5 O)", "Bader_charge_e": -1.34, "electron's_potential_energy_over_the_mean_at_O_eV": -0.31}, "trapped_electrons": {"of_the_highest_filled_level": "In with 4 O has 21% (and gains 0.65 e), Ga with 4 O has 17% (and gains 0.51 e)", "closest_of_those_metals": "In–Ga at 2.65 Å, against 3.78 in the perfect film"}}, "search": "13 relaxations at neighbouring places, 15 NEBs and 17 saddles", "ionising": "It can give electrons to the conduction band. In r²SCAN the lowest such way found has its top 0.53 eV over the start. That is only an upper bound, and has no rate, since the band lies well over its true edge at this k-point. That way is lower than any hop that was found at this charge, so in r²SCAN it would probably ionise first.", "hops": [{"hop": "the vacancy moves", "saddles_on_the_way": 1, "film's_change": {"furthest_move": "O by 4.10 Å", "move_over_0.5_Å": "1 O, 2 In and 2 Ga", "bonds_broken": "2 In–O and 2 Ga–O", "bonds_made": "3 In–O and 2 Ga–O"}, "saddle": {"its_unstable_mode_moves_most": "O", "moving_O's_metals": "In at 2.10 Å (5 O), In at 2.12 Å (5 O)", "atoms_within_3.5_Å_of_the_moving_O_xyz": "O 0.00 0.00 0.00; In 1.38 1.57 0.24; In -1.66 1.13 -0.68; Ga 1.74 -1.04 -1.35; Ga -1.26 -0.77 2.00; O 0.38 -1.53 2.22; O -0.60 2.62 0.62; O 0.52 -2.39 -1.37; In 0.30 -2.91 0.62; O -1.73 -2.33 0.76; O -0.55 2.04 -2.16; O -2.49 -0.65 -1.80; O 2.74 0.57 1.63; O -0.88 0.81 3.07", "imaginary_wavenumber_cm⁻¹": 284}, "end": {"trapped_electrons": {"of_the_highest_filled_level": "Ga with 3 O has 20% (and gains 0.64 e), In with 4 O has 19% (and gains 0.59 e)", "closest_of_those_metals": "Ga–In at 2.73 Å, against 3.40 in the perfect film"}, "metals_about_the_emptied_site": "InGa2"}, "end_over_the_start_eV": {"r²SCAN": -0.08, "HSE06": 0.06, "DD-PBE0": 0.08, "HISS": 0.23, "HSE06, relaxed": 0.05}, "barrier_eV": {"r²SCAN": 2.2, "HSE06": 2.63, "DD-PBE0": 2.83, "HISS": 3.4, "HSE06, relaxed": 2.59}, "barrier's_range_across_methods": {"eV": 1.2, "percent_of_their_mean": 44}, "zero-point_change_eV": -0.1, "rates": {"100 °C": {"prefactor_THz": 2300.0, "log10_of_the_rate_per_second": {"DD-PBE0": -22.8}}, "250 °C": {"prefactor_THz": 1500.0, "log10_of_the_rate_per_second": {"DD-PBE0": -12.1}}, "400 °C": {"prefactor_THz": 1200.0, "log10_of_the_rate_per_second": {"DD-PBE0": -6.1}}}, "notes": ["At the saddle, in r²SCAN, HSE06, HISS and relaxed HSE06, the highest filled level lies over the conduction edge or within 0.3 eV of it, so in a larger cell the band may take its electrons.", "At the saddle, the program warns of gap_may_close in HSE06.", "Its prefactor is unusually large, as the modes are much softer at the saddle. The harmonic rate may be too high."]}]}], "note_on_the_runs": "A run of rough relaxations has up to four, with the time of all and the steps of the longest.", "run_times": ["rough r²SCAN relaxations of a search, in our DFT code, 7 runs (179 atoms): 73 to 558 s each on 8 vCPUs (AMD EPYC, Intel Xeon).", "rough r²SCAN bands, with their saddles and descents, in our DFT code, 52 runs (179 atoms): 161 to 2,261 s each on 8 vCPUs (AMD EPYC, Intel Xeon).", "rough r²SCAN relaxations of a search, in our DFT code, 3 runs (179 atoms): 729 to 1,305 s each on 4 vCPUs (AMD EPYC, Intel Xeon).", "a rough r²SCAN saddle and its descents, in our DFT code, 4 runs (179 atoms): 364 to 1,024 s each on 4 vCPUs (AMD EPYC 9755, Intel Xeon).", "r²SCAN saddle search and single point, in our DFT code, 6 runs (179 atoms): 321 to 940 s each on 8 vCPUs (AMD EPYC, Intel Xeon).", "single points in HSE06, DD-PBE0, HISS, with the search for lower states, in our DFT code, 6 runs (179 atoms): 39 to 53 s each on one H100.", "HSE06 saddle search and single point, in our DFT code, 3 runs (179 atoms): 30 to 35 s each on one H100.", "r²SCAN relaxation and single point, in our DFT code, 5 runs (179 atoms): 255 to 905 s each on 8 vCPUs (AMD EPYC, AMD EPYC 9755, Intel Xeon).", "HSE06 relaxation and single point, in our DFT code, 3 runs (179 atoms): 21 to 26 s each on one H100.", "the whole cell's rough r²SCAN force constants, by finite differences, in our DFT code, 8 runs (179 atoms): 188 to 273 s each on one H100.", "single points in HSE06, DD-PBE0, HISS, with the search for lower states, in our DFT code, 4 runs (179 atoms): 42 to 128 s each on one H200.", "HSE06 saddle search and single point, in our DFT code, 2 runs (179 atoms): 35 to 40 s each on one H200.", "HSE06 relaxation and single point, in our DFT code, 2 runs (179 atoms): 22 to 24 s each on one H200.", "the whole cell's rough r²SCAN force constants, by finite differences, in our DFT code, 3 runs (179 atoms): 182 to 235 s each on one H200.", "single points in r²SCAN, HSE06, DD-PBE0, HISS, with the search for lower states, in our DFT code, 6 runs (179 atoms): 44 to 87 s each on one H100."]}